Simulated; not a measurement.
{"title": "Native point defects in RuSi", "crystal": {"formula": "RuSi", "structure": "CsCl type", "space group": "Pm-3m (221)", "r²SCAN conventional cell's edges in Å, and its angles": [2.914, 2.914, 2.914, 90.0, 90.0, 90.0]}, "method": "Plane-wave PAW DFT in our DFT code, in a periodic cell of 108 sites, at the perfect crystal's lattice at 0 K, with no spin–orbit coupling or zero-point energy. The learned potential PET-MAD proposed the starting structures, and gives none of the values. Structures and vibrations are r²SCAN's, without spin, with 0.25 eV of Gaussian smearing and k-points about 0.25 Å⁻¹ apart. Energies are single points on an interpolated mesh that is three times as fine, extrapolated from 0.15 eV of smearing to none, each with a search for lower electronic and magnetic states at 0.36 Å⁻¹. PBEsol and RPBE take those structures, scaled to their own volumes of the crystal. The smooth cutoff's middle is 450 eV in r²SCAN and 360 eV in the others. Each energy is corrected to zero pressure, by r²SCAN's stress and bulk modulus. The vibrations of 2 higher forms were run separately, in 8 minutes on an H100, and aren't among its listed runs.", "lab_check": "This method missed its lab check. The main method differed from the measured values of 12 energies of vacancies' formation and migration by 12% on average; 5 elements' activation energies of self-diffusion by 3% on average; 5 elements' diffusion coefficients at high temperatures by a factor of 6.9 on average (all too low); 7 tracers' activation energies in compounds by 27% on average (5 too high); and 4 tracers' diffusion coefficients in compounds by a factor of 110 on average (all too low). Those are in Al, Co, Cu, Mo, MoSi2, Ni2Si, Ni3Al, NiAl, TiAl and W, and we found no firm value for Ru, Rh or Ir. Only the compounds' tracers were outside our limits. Compounds were taken as exactly stoichiometric, though a slight excess of one element can move their energies by more than these misses.", "our_tests": "In r²SCAN, in five or six crystals of high symmetry, cells of over twice the size moved 24 single defects' formation energies by 2% on average (0.13 eV at most), and 10 vacancies' barriers by 2% (0.08 eV). One of those cells' 9 searches for an interstitial missed its lowest form, by 0.2 eV. Denser k-points moved such energies by under 1% on average, and prefactors by up to threefold. A second search, on another potential, repeated 20 of 20 defects' barriers, and VASP's single points differed on 13 by under 1% on average (0.04 eV at most). A search can still miss a lower form or route. ", "about": "Defects are dilute and in equilibrium, which a real film may be far from at 400 °C or less. All methods take their entropies from r²SCAN's classical harmonic vibrations, with any under 1.0 THz raised to that, and with an even thermal expansion to first order. Electrons' and spins' entropies are left out. A compound's formation energies are effective ones: the slope of the Arrhenius plot of a defect's number at 300 °C, at a fixed composition, which is about zero for the defect that holds an excess. An excess of either element is held in solution, though a real crystal may shed it as another phase. Lengths are in Å, volumes in Å³, charges in e and moments in μB. Bader charges are rough, and are left out where the program found their basins unstable.", "search": "Each unlike site's vacancy or antisite was shaken, and an extra atom was tried in the holes and as dumbbells. DFT relaxed the lowest few of each. A compound's vacancy may fall lower by taking in an atom of the other element, which isn't sought here.", "supercell": [[8.7413, 8.7413, 0.0], [8.7413, 0.0, 8.7413], [8.7413, -8.7413, 0.0]], "perfect crystal, in r²SCAN": {"Si": {"mean Bader charge": 0.77, "mean Bader volume": 9.7}, "Ru": {"mean Bader charge": -0.77, "mean Bader volume": 15.1}}, "defects": [{"defect": "Ru vacancy", "stoichiometric": {"effective formation energy, eV": {"r²SCAN": 0.46, "PBEsol": 0.84, "RPBE": 0.66}}, "0.2 at.% more Ru": {"effective formation energy, eV": {"r²SCAN": 0.9, "PBEsol": 1.68, "RPBE": 1.32}}, "0.2 at.% more Si": {"effective formation energy, eV": {"r²SCAN": 0.01, "PBEsol": 0.0, "RPBE": 0.0}}, "r²SCAN relaxation volume": -5.9, "in r²SCAN": {"parts": [{"part": "Ru vacancy", "neighbours": {"Si": "8 at 2.38", "Ru": "6 at 2.91"}, "neighbours in the perfect cell": {"Si": "8 at 2.52", "Ru": "6 at 2.91"}, "neighbours' mean Bader charges": {"Si": 0.72, "Ru": -0.95}}]}, "structure": {"elements, in order": "Si54Ru53", "positions": [[10.1177, -7.3651, 1.3762], [4.3624, -1.4626, 1.4626], [4.3627, 1.4624, 1.4624], [13.1118, -7.2919, 4.3705], [13.1118, -4.3707, 1.4494], [7.2788, -4.3788, 1.4623], [7.2841, -1.4571, 1.4571], [7.2787, -1.4627, 4.3787], [7.2843, 1.4571, 1.457], [7.2787, 1.4624, 4.3786], [16.1069, -7.3657, 7.3655], [7.2788, 4.3787, 1.4624], [16.0331, -4.3707, 4.3705], [16.1064, -1.376, 1.3761], [10.2038, -4.3788, 1.4625], [10.1906, -4.3707, 4.3706], [10.1984, -1.4572, 1.4571], [10.2037, -1.4626, 4.3787], [10.1176, -1.3761, 7.3648], [10.1984, 1.4571, 1.457], [10.2038, 1.4624, 4.3786], [10.1173, 1.3759, 7.365], [10.2039, 4.3789, 1.4625], [10.1906, 4.3705, 4.3707], [18.9449, -4.3787, 7.2788], [10.1172, 7.3656, 1.3758], [18.945, -1.4626, 4.3624], [13.112, -4.3708, 4.3708], [13.1117, -4.3705, 7.2919], [13.1201, -1.4626, 1.4626], [13.1118, -1.4495, 4.3707], [13.1039, -1.4624, 7.2789], [13.12, 1.4624, 1.4623], [13.1119, 1.4493, 4.3706], [13.1037, 1.4626, 7.2787], [13.1121, 4.3705, 1.4494], [13.1116, 4.3706, 4.3706], [13.1119, 4.3706, 7.2919], [13.112, 7.2918, 4.3707], [21.8611, -1.4625, 7.2789], [16.0199, -4.379, 7.2786], [16.02, -1.4625, 4.3624], [16.0255, -1.4573, 7.2841], [16.1063, 1.3762, 1.3761], [16.02, 1.4624, 4.3624], [16.0254, 1.4571, 7.2841], [16.0331, 4.3705, 4.3705], [16.02, 4.3788, 7.2787], [16.1061, 7.3651, 7.3648], [18.9396, -1.4571, 7.2841], [18.945, 1.4624, 4.3625], [18.9397, 1.4571, 7.2841], [18.9449, 4.3787, 7.2787], [21.8614, 1.4626, 7.2787], [2.9155, -2.9151, 0.0002], [2.9092, 0.0003, -0.0001], [2.9157, -0.0002, 2.9156], [2.9158, 2.9159, 0.0], [5.826, -5.8257, -0.0002], [5.8282, -2.9132, 0.0002], [5.8294, -2.9118, 2.912], [5.8259, 0.0, -0.0001], [5.8282, 0.0, 2.9131], [5.8255, 0.0001, 5.8256], [5.8284, 2.9132, -0.0001], [5.8293, 2.9118, 2.9116], [5.8257, 5.8259, 0.0002], [8.7415, -5.8325, -0.0002], [8.7412, -5.8259, 2.9153], [8.7413, -2.9155, -0.0004], [8.7412, -2.9134, 2.9127], [8.741, -2.9155, 5.8254], [8.7413, 0.0001, 0.0001], [8.7414, -0.0002, 2.9155], [8.7411, 0.0, 5.8321], [8.7416, 2.9158, -0.0003], [8.7412, 2.9131, 2.9128], [8.7411, 2.9156, 5.8254], [8.7412, 5.8329, -0.0004], [8.7412, 5.8256, 2.9151], [11.6533, -5.8293, 2.9121], [11.6529, -5.8295, 5.8294], [11.6543, -2.9128, 0.0002], [11.653, -2.9121, 2.912], [11.6532, -2.9122, 5.8293], [11.6568, 0.0003, 0.0], [11.6546, -0.0002, 2.9131], [11.6567, -0.0001, 5.8256], [11.6547, 2.9135, -0.0001], [11.653, 2.9116, 2.9118], [11.6534, 2.912, 5.829], [11.6534, 5.8288, 2.9124], [11.6529, 5.8293, 5.8297], [14.5701, -5.8289, 5.8289], [14.5703, -2.9122, 2.9124], [14.5706, -2.9117, 5.8297], [14.5735, 0.0001, 0.0], [14.5672, 0.0, 2.9154], [14.5691, 0.0, 5.8279], [14.5703, 2.9121, 2.912], [14.5706, 2.9119, 5.8293], [14.5702, 5.8291, 5.8293], [17.4824, -2.9131, 5.8278], [17.4826, -0.0001, 2.9091], [17.4823, 0.0001, 5.8259], [17.4824, 2.9132, 5.8278], [20.3955, -0.0001, 5.8281]]}}, {"defect": "Si vacancy", "stoichiometric": {"effective formation energy, eV": {"r²SCAN": 0.46, "PBEsol": 0.84, "RPBE": 0.66}}, "0.2 at.% more Ru": {"effective formation energy, eV": {"r²SCAN": 0.01, "PBEsol": 0.0, "RPBE": 0.0}}, "0.2 at.% more Si": {"effective formation energy, eV": {"r²SCAN": 0.9, "PBEsol": 1.68, "RPBE": 1.32}}, "r²SCAN relaxation volume": -6.1, "in r²SCAN": {"parts": [{"part": "Si vacancy", "neighbours": {"Ru": "8 at 2.58", "Si": "6 at 2.82"}, "neighbours in the perfect cell": {"Ru": "8 at 2.52", "Si": "6 at 2.91"}, "neighbours' mean Bader charges": {"Ru": -0.8, "Si": 0.7}}]}, "structure": {"elements, in order": "Si53Ru54", "positions": [[4.3628, -1.449, 1.4569], [4.2759, 1.4572, 1.4571], [13.104, -7.2845, 4.3628], [13.1041, -4.3782, 1.4571], [7.2921, -4.3784, 1.4567], [7.2859, -1.4552, 1.4568], [7.2839, -1.4572, 4.3708], [7.278, 1.4568, 1.4568], [7.2859, 1.4569, 4.369], [16.0334, -7.2842, 7.2921], [7.2859, 4.3691, 1.457], [16.0252, -4.3704, 4.3708], [16.0334, -1.449, 1.4571], [10.1982, -4.4652, 1.4569], [10.1978, -4.3783, 4.3628], [10.1981, -1.4631, 1.4569], [10.1979, -1.4552, 4.369], [10.1982, -1.449, 7.2922], [10.198, 1.4569, 1.4568], [10.198, 1.4567, 4.3768], [10.1982, 1.457, 7.3789], [10.198, 4.377, 1.4568], [10.198, 4.369, 4.3689], [18.9393, -4.3783, 7.2921], [10.198, 7.3791, 1.4566], [18.9395, -1.4493, 4.363], [13.0947, -4.3877, 4.3537], [13.112, -4.3703, 7.2841], [13.1103, -1.4552, 1.4569], [13.112, -1.4572, 4.3711], [13.0948, -1.4398, 7.3015], [13.1181, 1.4568, 1.4569], [13.1102, 1.457, 4.3689], [13.1042, 1.457, 7.2919], [13.1102, 4.369, 1.4567], [13.1119, 4.3708, 4.3705], [13.0949, 4.3537, 7.3012], [13.0949, 7.3011, 4.3538], [21.8533, -1.457, 7.2841], [16.0426, -4.3878, 7.3015], [16.0424, -1.44, 4.3539], [16.0254, -1.4569, 7.2843], [16.1203, 1.4567, 1.4569], [16.0332, 1.4569, 4.3628], [16.0271, 1.457, 7.2859], [16.0424, 4.3537, 4.3535], [16.0252, 4.3709, 7.284], [16.0427, 7.3017, 7.3015], [18.9394, -1.4552, 7.286], [18.9392, 1.4572, 4.2758], [18.9392, 1.457, 7.2781], [18.9393, 4.3692, 7.2859], [21.8515, 1.4569, 7.286], [-0.0321, -0.032, -0.032], [2.9089, -2.9266, 0.0048], [2.9466, -0.0315, -0.0323], [2.9463, -0.0329, 2.946], [2.9468, 2.9466, -0.0324], [5.8145, -5.8324, 0.0047], [5.8273, -2.9141, 0.0014], [5.8276, -2.914, 2.9123], [5.8415, 0.0044, 0.0048], [5.8413, 0.0045, 2.9092], [5.8273, 0.0016, 5.8277], [5.8416, 2.9089, 0.0047], [5.8402, 2.9087, 2.909], [5.8274, 5.8275, 0.0014], [8.7098, -5.7953, -0.0325], [8.7082, -5.7948, 2.9455], [8.7457, -2.9001, 0.0048], [8.7461, -2.9, 2.9091], [8.7427, -2.9139, 5.8276], [8.7468, 0.0054, 0.0058], [8.7466, 0.0053, 2.9093], [8.7457, 0.0046, 5.8146], [8.7468, 2.9093, 0.0044], [8.7456, 2.9088, 2.908], [8.7458, 2.9088, 5.8134], [8.746, 5.8147, 0.0048], [8.746, 5.8141, 2.909], [11.6868, -5.7954, 2.9463], [11.6499, -5.8324, 5.8411], [11.65, -2.8998, 0.005], [11.6504, -2.9006, 2.9092], [11.654, -2.9138, 5.8277], [11.6505, 0.0055, 0.005], [11.6503, 0.0047, 2.9085], [11.65, 0.0046, 5.8139], [11.6503, 2.9092, 0.0052], [11.6493, 2.9081, 2.9087], [11.65, 2.9089, 5.8141], [11.6504, 5.8134, 2.9091], [11.6537, 5.8273, 5.8277], [14.5686, -5.8288, 5.8276], [14.5688, -2.914, 2.9126], [14.5691, -2.9137, 5.8278], [14.5559, 0.0047, 0.0051], [14.5558, 0.0044, 2.9093], [14.5684, 0.0015, 5.8276], [14.5548, 2.9087, 2.909], [14.5686, 2.9127, 5.8275], [14.5689, 5.8278, 5.8275], [17.4841, -2.9139, 5.8276], [17.4508, -0.0323, 2.9472], [17.4869, 0.0048, 5.8419], [17.4869, 2.9091, 5.8402], [20.3914, 0.0045, 5.841]]}}, {"defect": "Ru on Si's site", "stoichiometric": {"effective formation energy, eV": {"r²SCAN": 4.51, "PBEsol": 4.19, "RPBE": 4.12}}, "0.2 at.% more Ru": {"effective formation energy, eV": {"r²SCAN": 3.62, "PBEsol": 2.51, "RPBE": 2.8}}, "0.2 at.% more Si": {"effective formation energy, eV": {"r²SCAN": 5.41, "PBEsol": 5.88, "RPBE": 5.44}}, "r²SCAN relaxation volume": 3.3, "in r²SCAN": {"parts": [{"part": "Ru on Si's site", "neighbours": {"Ru": "8 at 2.60", "Si": "6 at 2.85"}, "Bader charge": -0.06, "Bader volume": 13.1}]}, "structure": {"elements, in order": "Si53Ru55", "positions": [[4.3818, -1.468, 1.4569], [4.3043, 1.4569, 1.4569], [13.123, -7.2843, 4.3818], [13.123, -4.3595, 1.4569], [7.2733, -4.3594, 1.4568], [7.2884, -1.4528, 1.4569], [7.2909, -1.4503, 4.364], [7.2795, 1.4569, 1.4569], [7.2884, 1.4568, 4.3666], [16.0144, -7.2844, 7.2733], [7.2884, 4.3666, 1.4568], [16.0322, -4.3773, 4.364], [16.0145, -1.468, 1.4569], [10.1981, -4.437, 1.4569], [10.1981, -4.3594, 4.3818], [10.1981, -1.4618, 1.4569], [10.1981, -1.4529, 4.3667], [10.1982, -1.468, 7.2733], [10.1981, 1.4569, 1.4569], [10.1981, 1.4569, 4.3755], [10.1981, 1.4568, 7.3508], [10.1981, 4.3755, 1.4568], [10.1981, 4.3666, 4.3666], [18.9394, -4.3595, 7.2733], [10.1981, 7.3508, 1.4568], [18.9394, -1.468, 4.3818], [13.1212, -4.3613, 4.3799], [13.1051, -4.3773, 7.291], [13.1079, -1.4528, 1.4569], [13.1052, -1.4502, 4.364], [13.1213, -1.4662, 7.2751], [13.1168, 1.4569, 1.4569], [13.1079, 1.4568, 4.3666], [13.123, 1.457, 7.2732], [13.1079, 4.3666, 1.4568], [13.1052, 4.364, 4.364], [13.1212, 4.38, 7.275], [13.1212, 7.275, 4.38], [21.8465, -1.4503, 7.291], [16.0162, -4.3612, 7.2751], [16.0162, -1.4663, 4.38], [16.0322, -1.4503, 7.291], [16.0921, 1.4568, 1.4569], [16.0145, 1.4569, 4.3817], [16.0297, 1.4568, 7.2884], [16.0162, 4.38, 4.38], [16.0322, 4.3639, 7.291], [16.0162, 7.275, 7.275], [18.9394, -1.4528, 7.2884], [18.9394, 1.4569, 4.3041], [18.9394, 1.4569, 7.2795], [18.9393, 4.3666, 7.2884], [21.8491, 1.4569, 7.2884], [-0.0423, -0.0423, -0.0422], [2.9137, -2.9251, 0.0], [2.9562, -0.0421, -0.0422], [2.9562, -0.0423, 2.9561], [2.9562, 2.9562, -0.0422], [5.8162, -5.8275, 0.0], [5.8275, -2.9138, -0.0004], [5.8275, -2.9137, 2.9142], [5.839, -0.0001, -0.0001], [5.8391, 0.0, 2.9137], [5.8274, -0.0005, 5.8274], [5.8391, 2.9137, 0.0], [5.8389, 2.9138, 2.9138], [5.8274, 5.8274, -0.0004], [8.6991, -5.7851, -0.0423], [8.6989, -5.7851, 2.956], [8.7411, -2.9022, -0.0001], [8.7413, -2.9022, 2.9138], [8.7408, -2.9138, 5.8275], [8.7466, 0.0053, 0.0054], [8.7466, 0.0053, 2.9086], [8.7412, -0.0001, 5.8162], [8.7467, 2.9085, 0.0052], [8.7465, 2.9085, 2.9084], [8.7411, 2.9138, 5.816], [8.7411, 5.816, -0.0001], [8.7412, 5.8161, 2.9137], [11.6972, -5.7853, 2.956], [11.655, -5.8274, 5.839], [11.6549, -2.9022, 0.0], [11.6551, -2.9023, 2.9138], [11.6555, -2.9137, 5.8275], [11.6498, 0.0054, 0.0053], [11.6498, 0.0052, 2.9085], [11.655, -0.0001, 5.8161], [11.6499, 2.9086, 0.0053], [11.6497, 2.9085, 2.9085], [11.655, 2.9137, 5.8161], [11.655, 5.816, 2.9138], [11.6555, 5.8275, 5.8276], [14.5687, -5.827, 5.8275], [14.5688, -2.9138, 2.9142], [14.5688, -2.9137, 5.8275], [14.5573, -0.0001, -0.0001], [14.5574, 0.0, 2.9137], [14.5687, -0.0004, 5.8275], [14.5573, 2.9138, 2.9138], [14.5687, 2.9142, 5.8276], [14.5687, 5.8275, 5.8275], [17.4821, -2.9138, 5.8275], [17.4403, -0.0423, 2.9562], [17.4824, -0.0001, 5.8391], [17.4824, 2.9138, 5.839], [20.3962, 0.0, 5.839], [10.198, -7.2845, 1.4569]]}}, {"defect": "Si on Ru's site", "stoichiometric": {"effective formation energy, eV": {"r²SCAN": 3.04, "PBEsol": 3.06, "RPBE": 2.77}}, "0.2 at.% more Ru": {"effective formation energy, eV": {"r²SCAN": 3.93, "PBEsol": 4.74, "RPBE": 4.1}}, "0.2 at.% more Si": {"effective formation energy, eV": {"r²SCAN": 2.15, "PBEsol": 1.38, "RPBE": 1.45}}, "r²SCAN relaxation volume": 3.3, "note": "It has an unstable vibration, of 0.84i THz, and so may not be a minimum, though that counts here as a soft, stable one.", "in r²SCAN": {"parts": [{"part": "Si on Ru's site", "neighbours": {"Si": "8 at 2.55 to 2.57", "Ru": "1 at 2.86, 2 at 2.90, 2 at 2.92, 1 at 2.96"}, "Bader charge": -0.11, "Bader volume": 13.0}]}, "structure": {"elements, in order": "Si55Ru53", "positions": [[10.2269, -7.2555, 1.48], [4.3751, -1.4563, 1.4558], [4.3746, 1.4564, 1.4556], [13.1131, -7.2876, 4.3717], [13.1113, -4.3712, 1.4529], [7.2849, -4.3662, 1.4558], [7.286, -1.4552, 1.4541], [7.2849, -1.4564, 4.3657], [7.2859, 1.4557, 1.4542], [7.2851, 1.4564, 4.3662], [16.0133, -7.2703, 7.2662], [7.285, 4.3667, 1.4557], [16.029, -4.3725, 4.3723], [15.992, -1.4905, 1.4865], [10.1977, -4.3665, 1.4556], [10.1949, -4.3695, 4.3717], [10.197, -1.4552, 1.4541], [10.1977, -1.4562, 4.366], [10.2125, -1.4696, 7.2657], [10.197, 1.4559, 1.4542], [10.1976, 1.4563, 4.3665], [10.2089, 1.4677, 7.2693], [10.1976, 4.3671, 1.4554], [10.195, 4.3689, 4.3722], [18.9382, -4.3689, 7.2849], [10.2301, 7.2541, 1.4831], [18.9383, -1.4556, 4.3719], [13.1112, -4.3715, 4.3747], [13.1119, -4.3707, 7.287], [13.1079, -1.4563, 1.4557], [13.1101, -1.4535, 4.3723], [13.1141, -1.4557, 7.2848], [13.1084, 1.4563, 1.4556], [13.1101, 1.4536, 4.3723], [13.1136, 1.4557, 7.285], [13.1119, 4.3706, 1.453], [13.1111, 4.3698, 4.3746], [13.1113, 4.3701, 7.2871], [13.1131, 7.2877, 4.3717], [21.8515, -1.4555, 7.2849], [16.0269, -4.3685, 7.2848], [16.0266, -1.4558, 4.3724], [16.0269, -1.4557, 7.2841], [15.9951, 1.4892, 1.4834], [16.0268, 1.4559, 4.372], [16.0268, 1.4561, 7.2841], [16.029, 4.3718, 4.3717], [16.0269, 4.3689, 7.2849], [16.0097, 7.2684, 7.2625], [18.9386, -1.4557, 7.284], [18.9382, 1.4557, 4.3715], [18.9388, 1.4562, 7.284], [18.9382, 4.3693, 7.285], [21.852, 1.4555, 7.2851], [-0.0069, -0.0068, 0.0361], [2.9187, -2.9185, 0.0004], [2.913, -0.0002, 0.0006], [2.9186, -0.0001, 2.9183], [2.9184, 2.9185, 0.0005], [5.8226, -5.8227, 0.0005], [5.8274, -2.914, -0.0001], [5.8282, -2.9129, 2.9132], [5.8283, 0.0002, -0.0009], [5.8269, 0.0001, 2.9134], [5.8229, -0.0002, 5.8227], [5.8273, 2.9142, 0.0], [5.8284, 2.9128, 2.9132], [5.8227, 5.8226, 0.0005], [8.7409, -5.828, 0.0009], [8.7413, -5.8225, 2.9185], [8.7415, -2.9129, -0.0011], [8.7412, -2.9142, 2.9132], [8.7411, -2.9185, 5.8224], [8.7427, 0.0015, -0.0076], [8.7413, 0.0002, 2.9052], [8.7412, -0.0004, 5.8143], [8.7413, 2.9165, -0.0011], [8.7414, 2.9145, 2.9131], [8.7412, 2.9182, 5.8226], [8.7411, 5.8344, 0.0006], [8.7411, 5.8225, 2.9184], [11.6607, -5.8219, 2.9201], [11.6541, -5.8285, 5.8288], [11.6555, -2.9138, -0.0001], [11.6539, -2.9129, 2.9131], [11.6591, -2.9182, 5.8238], [11.6578, 0.0001, -0.0011], [11.6556, 0.0, 2.913], [11.6596, -0.0001, 5.8225], [11.6552, 2.914, -0.0001], [11.6541, 2.9128, 2.9132], [11.6589, 2.9175, 5.8242], [11.6609, 5.8213, 2.9204], [11.654, 5.8283, 5.8287], [14.5645, -5.8235, 5.8239], [14.5621, -2.9203, 2.9208], [14.5695, -2.913, 5.8288], [14.5758, -0.0003, 0.0011], [14.5636, -0.0001, 2.9187], [14.5689, -0.0001, 5.8265], [14.5627, 2.9198, 2.9205], [14.5696, 2.9127, 5.8288], [14.564, 5.8227, 5.8235], [17.4825, -2.9137, 5.8263], [17.482, -0.0001, 2.8933], [17.4826, 0.0001, 5.8172], [17.4826, 2.9137, 5.8265], [20.3964, 0.0, 5.8264]]}}, {"defect": "Ru interstitial", "stoichiometric": {"effective formation energy, eV": {"r²SCAN": 8.3, "PBEsol": 8.11, "RPBE": 7.44}}, "0.2 at.% more Ru": {"effective formation energy, eV": {"r²SCAN": 7.86, "PBEsol": 7.27, "RPBE": 6.78}}, "0.2 at.% more Si": {"effective formation energy, eV": {"r²SCAN": 8.75, "PBEsol": 8.96, "RPBE": 8.1}}, "r²SCAN relaxation volume": 28.0, "in r²SCAN": {"parts": [{"part": "Ru interstitial", "neighbours": {"Si": "2 at 2.16, 4 at 2.67", "Ru": "1 at 2.22, 2 at 2.53"}, "Bader charge": -1.22, "Bader volume": 15.2}], "dumbbell": "Ru and Ru share Ru's site, 2.22 Å apart along about ⟨110⟩.", "other atoms far off any site, with that distance": [["Ru", 1.11]]}, "structure": {"elements, in order": "Si54Ru55", "positions": [[4.4072, -1.4737, 1.4513], [4.4046, 1.4437, 1.4641], [13.1458, -7.2976, 4.3633], [13.1119, -4.3706, 1.4891], [7.2677, -4.3341, 1.4512], [7.3012, -1.4401, 1.4784], [7.3012, -1.4401, 4.349], [7.2973, 1.444, 1.4588], [7.2973, 1.444, 4.3685], [16.0217, -7.2804, 7.2855], [7.2977, 4.3368, 1.4639], [16.039, -4.4045, 4.3634], [15.8889, -1.5936, 1.0783], [10.1849, -4.3365, 1.464], [10.185, -4.3365, 4.3634], [10.1854, -1.4439, 1.4588], [10.1854, -1.4439, 4.3686], [10.2022, -1.4608, 7.2855], [10.1814, 1.4402, 1.4783], [10.1814, 1.4402, 4.349], [10.1835, 1.4422, 7.2359], [10.2149, 4.3342, 1.4512], [10.2149, 4.3342, 4.3762], [18.9425, -4.3624, 7.2868], [10.1636, 7.3191, 1.5513], [18.9049, -1.4221, 4.276], [13.1119, -4.3706, 4.3383], [13.1119, -4.3707, 7.3825], [13.0781, -1.4436, 1.464], [13.0781, -1.4436, 4.3634], [13.1037, -1.4599, 7.2819], [13.0755, 1.4737, 1.4513], [13.0755, 1.4737, 4.3761], [13.1202, 1.46, 7.2868], [13.112, 4.3706, 1.4719], [13.1119, 4.3706, 4.3556], [13.112, 4.3707, 7.1862], [13.1484, 7.2676, 4.3761], [21.845, -1.4599, 7.2868], [16.0227, -4.3788, 7.2818], [15.8888, -1.5938, 4.7491], [16.0404, -1.4421, 7.3327], [16.0604, 1.4223, 1.5514], [16.0605, 1.4223, 4.276], [16.0217, 1.4608, 7.2831], [16.0089, 4.4071, 4.3762], [16.0226, 4.3625, 7.2868], [16.0404, 7.2991, 7.2359], [18.9434, -1.4608, 7.2831], [19.0761, 1.5938, 4.7492], [18.9247, 1.4422, 7.3327], [18.9425, 4.3789, 7.2819], [21.8614, 1.4599, 7.2818], [10.335, -7.1473, 1.0782], [0.0001, 0.0001, -0.0246], [2.9036, -2.9036, 0.0113], [2.9523, -0.0055, -0.0286], [3.1517, -0.1002, 2.9136], [2.9772, 2.9772, -0.0499], [5.8377, -5.8377, 0.0112], [5.8257, -2.9155, 0.0138], [5.8565, -2.8849, 2.9137], [5.841, -0.0131, 0.0031], [5.9186, 0.0263, 2.9137], [5.8409, -0.0131, 5.8242], [5.8446, 2.8968, 0.0009], [5.8113, 2.93, 2.9137], [5.7642, 5.7641, -0.0498], [8.7357, -5.7889, -0.0287], [8.6412, -5.5894, 2.9136], [8.7282, -2.9003, 0.0031], [8.7678, -2.8226, 2.9137], [8.7282, -2.9003, 5.8243], [8.7413, 0.0, 0.0031], [8.7414, 0.0001, 2.9137], [8.7413, 0.0, 5.8243], [8.7544, 2.9004, 0.0031], [8.7149, 2.8228, 2.9137], [8.7544, 2.9003, 5.8243], [8.7469, 5.789, -0.0286], [8.8414, 5.5897, 2.9137], [11.6426, -5.8396, 2.9136], [11.7184, -5.7641, 5.8772], [11.6381, -2.8967, 0.0009], [11.6714, -2.9298, 2.9137], [11.6381, -2.8967, 5.8266], [11.6417, 0.0131, 0.0031], [11.5641, -0.0262, 2.9137], [11.6417, 0.0131, 5.8243], [11.6569, 2.9156, 0.0138], [11.6262, 2.8849, 2.9137], [11.6569, 2.9155, 5.8136], [11.7063, 5.7762, 2.9137], [11.6449, 5.8376, 5.8162], [14.5858, -5.8445, 5.8266], [14.5813, -2.9014, 2.9138], [14.5054, -2.9772, 5.8773], [14.5303, 0.0056, -0.0286], [14.3312, 0.1002, 2.9137], [14.5303, 0.0055, 5.856], [14.5175, 2.9649, 2.9137], [14.579, 2.9036, 5.8162], [14.567, 5.8257, 5.8136], [17.4881, -2.9523, 5.856], [16.6983, -0.7844, 2.9137], [17.4825, 0.0, 5.8519], [17.477, 2.9523, 5.856], [20.4348, -0.0055, 5.856], [9.5258, -7.9567, 2.9136]]}}, {"defect": "Si interstitial", "stoichiometric": {"effective formation energy, eV": {"r²SCAN": 6.29, "PBEsol": 6.39, "RPBE": 5.68}}, "0.2 at.% more Ru": {"effective formation energy, eV": {"r²SCAN": 6.73, "PBEsol": 7.24, "RPBE": 6.34}}, "0.2 at.% more Si": {"effective formation energy, eV": {"r²SCAN": 5.84, "PBEsol": 5.55, "RPBE": 5.02}}, "r²SCAN relaxation volume": 24.8, "in r²SCAN": {"parts": [{"part": "Si interstitial", "neighbours": {"Si": "2 at 2.12", "Ru": "2 at 2.19, 2 at 2.46"}}]}, "structure": {"elements, in order": "Si55Ru54", "positions": [[4.4577, -1.5184, 1.5135], [4.4477, 1.4542, 1.4722], [13.1252, -7.2852, 4.386], [13.1093, -4.3792, 1.4478], [7.2867, -4.379, 1.4479], [7.3211, -1.4579, 1.4433], [7.2833, -1.4646, 4.3576], [7.3161, 1.4537, 1.4518], [7.2709, 1.4561, 4.3553], [15.9487, -7.2873, 7.2694], [7.2906, 4.3684, 1.4452], [16.0192, -4.3396, 4.3179], [15.938, -1.5189, 1.5141], [10.1983, -4.3764, 1.4528], [10.1981, -4.3416, 4.4026], [10.198, -1.4604, 1.4569], [10.1981, -1.46, 4.3801], [10.1977, -1.3637, 7.3978], [10.198, 1.4546, 1.4335], [10.198, 1.4442, 4.2444], [10.1983, 1.5695, 6.6969], [10.198, 4.3962, 1.4327], [10.1981, 4.3997, 4.3386], [18.9395, -4.3764, 7.2886], [10.1977, 7.3772, 1.3437], [18.9393, -1.4599, 4.3611], [13.1182, -4.3395, 4.4237], [13.1055, -4.3728, 7.2961], [13.0749, -1.4579, 1.4434], [13.1128, -1.4646, 4.3577], [13.199, -1.5185, 7.2276], [13.0799, 1.4537, 1.4517], [13.1252, 1.4561, 4.3552], [13.1889, 1.4543, 7.2691], [13.1054, 4.3684, 1.4452], [13.1181, 4.4017, 4.3176], [13.1093, 4.3621, 7.2934], [13.1128, 7.2766, 4.3836], [21.8162, -1.458, 7.298], [16.0279, -4.379, 7.2933], [16.0245, -1.4646, 4.3837], [16.0623, -1.458, 7.298], [15.9486, 1.4539, 1.4719], [16.0121, 1.4561, 4.3859], [16.0574, 1.4537, 7.2895], [16.0192, 4.4018, 4.4235], [16.0319, 4.3684, 7.2961], [15.938, 7.2222, 7.227], [18.9393, -1.4605, 7.2844], [18.9393, 1.4442, 4.4976], [18.9393, 1.4546, 7.3079], [18.9393, 4.3962, 7.3086], [21.8212, 1.4537, 7.2896], [10.1983, -7.1715, 2.0459], [10.1966, -7.7347, 0.001], [-0.4119, -0.1407, -0.0001], [2.9387, -2.9458, 0.0], [3.3244, -0.1389, -0.0001], [2.9689, -0.0249, 2.9328], [2.992, 2.9333, 0.0], [5.7951, -5.8285, 0.0], [5.8551, -2.931, 0.0], [5.8443, -2.9206, 2.9156], [6.0123, 0.0054, 0.0], [5.855, -0.0041, 2.9235], [5.7999, -0.0041, 5.8177], [5.86, 2.9126, 0.0], [5.842, 2.9134, 2.9128], [5.7997, 5.8103, 0.0], [8.6631, -5.8074, 0.0], [8.6844, -5.772, 2.9667], [8.7544, -2.9294, 0.0], [8.7451, -2.9053, 2.9158], [8.7412, -2.9077, 5.8349], [8.7984, -0.0126, 0.0], [8.7472, 0.0016, 2.9122], [8.6862, -0.0249, 5.8086], [8.7519, 2.9021, 0.0], [8.7463, 2.9195, 2.897], [8.6849, 2.9689, 5.7747], [8.7162, 5.795, 0.0], [8.7412, 5.8335, 2.9064], [11.7119, -5.772, 2.9668], [11.6499, -5.8217, 5.8444], [11.6418, -2.9295, 0.0], [11.651, -2.9054, 2.9158], [11.6549, -2.9076, 5.835], [11.5971, -0.0128, 0.0], [11.6489, 0.0016, 2.9121], [11.7098, -0.0248, 5.8084], [11.6442, 2.9022, 0.0001], [11.6498, 2.9195, 2.897], [11.7114, 2.9689, 5.7747], [11.6549, 5.8336, 2.9063], [11.6509, 5.8357, 5.8255], [14.5543, -5.8279, 5.8285], [14.5517, -2.9207, 2.9158], [14.5856, -2.9206, 5.8257], [14.3831, 0.0054, 0.0], [14.541, -0.0041, 2.9235], [14.5962, -0.0041, 5.8178], [14.5541, 2.9135, 2.9128], [14.5831, 2.9134, 5.8284], [14.5516, 5.8205, 5.8255], [17.4864, -2.9055, 5.8254], [17.4272, -0.025, 2.9327], [17.4884, 0.0016, 5.8292], [17.4875, 2.9195, 5.8443], [20.3902, 0.0015, 5.8292]]}}, {"defect": "Si interstitial", "stoichiometric": {"effective formation energy, eV": {"r²SCAN": 6.45, "PBEsol": 6.66, "RPBE": 5.93}}, "0.2 at.% more Ru": {"effective formation energy, eV": {"r²SCAN": 6.9, "PBEsol": 7.51, "RPBE": 6.59}}, "0.2 at.% more Si": {"effective formation energy, eV": {"r²SCAN": 6.0, "PBEsol": 5.82, "RPBE": 5.26}}, "r²SCAN relaxation volume": 24.7, "in r²SCAN": {"parts": [{"part": "Si interstitial", "neighbours": {"Si": "1 at 2.11, 1 at 2.30, 1 at 2.54", "Ru": "2 at 2.19, 2 at 2.53"}, "Bader charge": 1.35, "Bader volume": 7.5}], "dumbbell": "Si and Si share Si's site, 2.11 Å apart along about ⟨02-1⟩.", "other atoms far off any site, with that distance": [["Si", 1.05]]}}, {"defect": "Si interstitial", "stoichiometric": {"effective formation energy, eV": {"r²SCAN": 6.57, "PBEsol": 6.71, "RPBE": 5.98}}, "0.2 at.% more Ru": {"effective formation energy, eV": {"r²SCAN": 7.02, "PBEsol": 7.55, "RPBE": 6.64}}, "0.2 at.% more Si": {"effective formation energy, eV": {"r²SCAN": 6.12, "PBEsol": 5.87, "RPBE": 5.32}}, "r²SCAN relaxation volume": 24.9, "in r²SCAN": {"parts": [{"part": "Si interstitial", "neighbours": {"Si": "2 at 2.11", "Ru": "1 at 2.18, 2 at 2.36, 1 at 2.67"}, "Bader charge": 1.56, "Bader volume": 6.9}], "other atoms far off any site, with that distance": [["Ru", 0.66]]}}], "run_times": ["r²SCAN relaxation of the crystal, and its stresses in each functional, in our DFT code (2 atoms): 18 s on 16 vCPUs (AMD EPYC).", "r²SCAN relaxation in our DFT code (108 atoms): 10 s on 16 vCPUs (AMD EPYC).", "r²SCAN single point, with a search for lower electronic states, in our DFT code (108 atoms): 209 s on 16 vCPUs (AMD EPYC).", "PBEsol single point, with a search for lower electronic states, in our DFT code, 9 runs (107 to 109 atoms): 13 to 22 s each on one H200.", "RPBE single point, with a search for lower electronic states, in our DFT code, 9 runs (107 to 109 atoms): 12 to 19 s each on one H200.", "r²SCAN vibrations in our DFT code, 8 runs (107 to 109 atoms): 12 to 160 s each on one H200.", "search for forms on a learned potential, 6 runs (107 to 109 atoms): 23 to 93 s each on 16 vCPUs (AMD EPYC, Intel Xeon).", "r²SCAN single points on proposed structures in our DFT code, 6 runs (107 to 109 atoms): 6 to 15 s each on one H200.", "r²SCAN relaxation in our DFT code, 8 runs (107 to 109 atoms): 8 to 12 s each on one H200.", "r²SCAN single point, with a search for lower electronic states, in our DFT code, 8 runs (107 to 109 atoms): 19 to 29 s each on one H200."]}